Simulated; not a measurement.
{"series": "Local modes of B_Ga–Fe_Ga in wurtzite GaN, by charge", "what_changes": "the charge", "about": "These values are gathered from the members' own records, and the series may have further members that aren't given here. A pair of members is compared in the methods that have both. The methods disagree on it if two put it in opposite orders, each by more than any stated margin, and it's otherwise too close to tell if one is within that margin. Signs are counted likewise. A percentage is null where the mean size is within the margin. Agreement between methods doesn't show that they're right.", "quantities": [{"quantity": "the harmonic wavenumber of the highest local vibrational mode of the defect's light atoms and their neighbours, in cm⁻¹", "methods_and_checks": ["Plane-wave PAW DFT in VASP, by finite displacements, in cells of 64 to 224 sites. Each method relaxes the defect itself, on one fixed lattice. A mode counts as local only outside the host's phonon bands, so a defect with none may still vibrate faster than one whose mode lies in a gap between them. Another method's value is for the mode that is highest in r²SCAN, though it may not be that method's own highest. It's r²SCAN's value times their ratio, which may be from a smaller cell or fewer k-points. A small v is a vacancy. For modes of heavier atoms, r²SCAN passed a check against 45 measured lines in semiconductors, with none in an oxide. It found no mode for one. Its harmonic values of the rest were 2.0% off on average and 9% at worst, and its changes between defects in one host were 8% off, with the right sign in 269 of the 270 that were over 3%. HSE06 was about 2% off, and PBEsol and RPBE 3 to 4% too low."], "members": [{"member": "-1", "note": "In r²SCAN it lies 9% above the host's phonon bands. The light atom with the largest share is B (53%), which is nearest to N at 1.59 Å and N at 1.67 Å.", "r²SCAN": 810.0, "PBEsol": 801.0, "RPBE": 815.0}, {"member": "0", "note": "In r²SCAN it lies 2% above the host's phonon bands, but so near them that the longest longitudinal optical waves, which the cell lacks, may reach it. The light atom with the largest share is B (37%), which is nearest to N at 1.65 Å and N at 1.66 Å.", "r²SCAN": 760.0, "HSE06": 778.0, "PBEsol": 746.0, "RPBE": 757.0}], "agreement": {"margin": 10.0, "all methods": {"on_each_member's_sign": {"agree": 2, "disagree": 0}, "on_each_pair's_order": {"agree": 1, "disagree": 0}}, "PBEsol against r²SCAN": {"on_each_member's_sign": {"agree": 2, "disagree": 0}, "on_each_pair's_order": {"agree": 1, "disagree": 0}, "mean_difference": -11.5, "mean_absolute_difference_as_percent_of_the_mean_size": 1.5, "mean_absolute_difference_in_changes_between_members_as_percent_of_their_mean_size": 10.0}, "RPBE against r²SCAN": {"on_each_member's_sign": {"agree": 2, "disagree": 0}, "on_each_pair's_order": {"agree": 1, "disagree": 0}, "mean_difference": 1.0, "mean_absolute_difference_as_percent_of_the_mean_size": 0.5, "mean_absolute_difference_in_changes_between_members_as_percent_of_their_mean_size": 16.0}}}]}